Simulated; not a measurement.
{"formula": "Sr9As4S15", "space_group": "R3m", "property": "Raman spectrum", "method": {"name": "harmonic modes at Γ, from force constants by displacements in r²SCAN+rVV10, and Born charges and Raman tensors by perturbation theory in r²SCAN, with Placzek's formula for a powder's areas at 532 nm and 300 K, off resonance", "program": "The DFT code, with our own scripts for the modes, their symmetries and their areas", "known_error": "In our tests on 40 insulators, half of 110 measured Raman lines were met within 1.4%, and nine in ten within 7%; the line of largest area was the one that is measured strongest in 8 of 10 crystals (whose spectra we took from memory), and no efficiency was set against a measured one."}, "notes": ["Strongest means of largest area. Widths aren't calculated, and a narrow line may stand taller.", "Only a few kinds of bond are examined in naming a mode's motion, so it may also stretch others.", "Polar modes are given at their transverse frequencies, with only the Raman area that is scattered within about 15 cm⁻¹ of those. Their longitudinal and oblique waves scatter at other frequencies, and are left out of the lines, the total and the shares.", "Stability away from Γ wasn't calculated.", "The remaining notes are on the crystal's structure and ground state.", "The gap in r²SCAN+rVV10 is typically 20 to 30% too narrow, by our tests."], "caution": "Some of these results are doubtful; see the notes after them.", "values": {"lines_allowed_by_symmetry": 43, "strongest_line_cm-1": 369, "strongest_line_percent_of_area": 15, "strongest_line_efficiency_1e-9_per_cm_per_sr": 680, "total_efficiency_1e-9_per_cm_per_sr": 4600, "lines": [{"frequency_cm-1": 67, "symmetry": "A1", "area_percent_of_strongest": 11, "kinetic_energy_and_motion": "As 41%, S 35%, Sr 25%; shifts AsS₃ groups"}, {"frequency_cm-1": 72, "symmetry": "E", "area_percent_of_strongest": 15, "kinetic_energy_and_motion": "As 42%, Sr 31%, S 28%"}, {"frequency_cm-1": 79, "symmetry": "E", "area_percent_of_strongest": 3, "kinetic_energy_and_motion": "Sr 82%"}, {"frequency_cm-1": 84, "symmetry": "E", "area_percent_of_strongest": 3, "kinetic_energy_and_motion": "Sr 52%, As 28%, S 20%"}, {"frequency_cm-1": 87, "symmetry": "E", "area_percent_of_strongest": 10, "kinetic_energy_and_motion": "Sr 65%, As 18%, S 17%"}, {"frequency_cm-1": 90, "symmetry": "A1", "area_percent_of_strongest": 1, "kinetic_energy_and_motion": "Sr 57%, S 24%, As 19%"}, {"frequency_cm-1": 91, "symmetry": "E", "area_percent_of_strongest": 1, "kinetic_energy_and_motion": "As 45%, S 29%, Sr 26%; shifts AsS₃ groups"}, {"frequency_cm-1": 94, "symmetry": "A1", "area_percent_of_strongest": "<1", "kinetic_energy_and_motion": "Sr 36%, As 36%, S 28%"}, {"frequency_cm-1": 97, "symmetry": "E", "area_percent_of_strongest": 3, "kinetic_energy_and_motion": "Sr 53%, As 31%, S 16%"}, {"frequency_cm-1": 102, "symmetry": "E", "area_percent_of_strongest": "<1", "kinetic_energy_and_motion": "Sr 79%"}, {"frequency_cm-1": 104, "symmetry": "A1", "area_percent_of_strongest": 6, "kinetic_energy_and_motion": "Sr 64%, As 24%"}, {"frequency_cm-1": 106, "symmetry": "E", "area_percent_of_strongest": 2, "kinetic_energy_and_motion": "Sr 81%"}, {"frequency_cm-1": 112, "symmetry": "E", "area_percent_of_strongest": 2, "kinetic_energy_and_motion": "Sr 56%, As 23%, S 22%"}, {"frequency_cm-1": 119, "symmetry": "A1", "area_percent_of_strongest": 4, "kinetic_energy_and_motion": "Sr 70%, As 17%"}, {"frequency_cm-1": 123, "symmetry": "E", "area_percent_of_strongest": 2, "kinetic_energy_and_motion": "Sr 72%, S 17%"}, {"frequency_cm-1": 133, "symmetry": "A1", "area_percent_of_strongest": 27, "kinetic_energy_and_motion": "Sr 81%"}, {"frequency_cm-1": 141, "symmetry": "A1", "area_percent_of_strongest": 1, "kinetic_energy_and_motion": "Sr 60%, As 25%"}, {"frequency_cm-1": 143, "symmetry": "E", "area_percent_of_strongest": 6, "kinetic_energy_and_motion": "Sr 69%, S 18%"}, {"frequency_cm-1": 151, "symmetry": "E", "area_percent_of_strongest": 16, "kinetic_energy_and_motion": "Sr 59%, S 33%"}, {"frequency_cm-1": 154, "symmetry": "E", "area_percent_of_strongest": "<1", "kinetic_energy_and_motion": "S 58%, Sr 38%"}, {"frequency_cm-1": 173, "symmetry": "E", "area_percent_of_strongest": 8, "kinetic_energy_and_motion": "S 84%"}, {"frequency_cm-1": 176, "symmetry": "A1", "area_percent_of_strongest": 15, "kinetic_energy_and_motion": "S 87%"}, {"frequency_cm-1": 179, "symmetry": "E", "area_percent_of_strongest": 7, "kinetic_energy_and_motion": "S 94%; turns AsS₃ groups"}, {"frequency_cm-1": 193, "symmetry": "E", "area_percent_of_strongest": 3, "kinetic_energy_and_motion": "S 86%"}, {"frequency_cm-1": 194, "symmetry": "A1", "area_percent_of_strongest": 2, "kinetic_energy_and_motion": "S 87%; turns AsS₃ groups"}, {"frequency_cm-1": 202, "symmetry": "E", "area_percent_of_strongest": 3, "kinetic_energy_and_motion": "S 82%; turns AsS₃ groups"}, {"frequency_cm-1": 205, "symmetry": "A1", "area_percent_of_strongest": 2, "kinetic_energy_and_motion": "S 79%, Sr 20%"}, {"frequency_cm-1": 209, "symmetry": "E", "area_percent_of_strongest": 3, "kinetic_energy_and_motion": "S 88%"}, {"frequency_cm-1": 214, "symmetry": "E", "area_percent_of_strongest": 11, "kinetic_energy_and_motion": "S 90%; bends AsS₃ groups"}, {"frequency_cm-1": 225, "symmetry": "E", "area_percent_of_strongest": 4, "kinetic_energy_and_motion": "S 89%"}, {"frequency_cm-1": 233, "symmetry": "A1", "area_percent_of_strongest": 8, "kinetic_energy_and_motion": "S 85%; bends AsS₃ groups"}, {"frequency_cm-1": 235, "symmetry": "E", "area_percent_of_strongest": 15, "kinetic_energy_and_motion": "S 91%; bends AsS₃ groups"}, {"frequency_cm-1": 242, "symmetry": "E", "area_percent_of_strongest": 18, "kinetic_energy_and_motion": "S 96%; bends AsS₃ groups"}, {"frequency_cm-1": 249, "symmetry": "A1", "area_percent_of_strongest": 2, "kinetic_energy_and_motion": "S 89%; bends AsS₃ groups"}, {"frequency_cm-1": 263, "symmetry": "E", "area_percent_of_strongest": 4, "kinetic_energy_and_motion": "S 90%; bends AsS₃ groups"}, {"frequency_cm-1": 264, "symmetry": "A1", "area_percent_of_strongest": 7, "kinetic_energy_and_motion": "S 82%; bends AsS₃ groups"}, {"frequency_cm-1": 309, "symmetry": "E", "area_percent_of_strongest": 87, "kinetic_energy_and_motion": "S 67%, As 32%; stretches As–S antisymmetrically"}, {"frequency_cm-1": 316, "symmetry": "A1", "area_percent_of_strongest": 50, "kinetic_energy_and_motion": "S 68%, As 30%; stretches As–S antisymmetrically"}, {"frequency_cm-1": 323, "symmetry": "E", "area_percent_of_strongest": 53, "kinetic_energy_and_motion": "S 70%, As 29%; stretches As–S antisymmetrically"}, {"frequency_cm-1": 338, "symmetry": "E", "area_percent_of_strongest": 72, "kinetic_energy_and_motion": "S 71%, As 29%; stretches As–S antisymmetrically"}, {"frequency_cm-1": 353, "symmetry": "A1", "area_percent_of_strongest": 91, "kinetic_energy_and_motion": "S 79%, As 21%; stretches As–S symmetrically"}, {"frequency_cm-1": 363, "symmetry": "E", "area_percent_of_strongest": 3, "kinetic_energy_and_motion": "S 77%, As 22%; stretches As–S"}, {"frequency_cm-1": 369, "symmetry": "A1", "area_percent_of_strongest": 100, "kinetic_energy_and_motion": "S 77%, As 23%; stretches As–S symmetrically"}], "optical_modes_by_where_symmetry_allows_them": {"Raman and infrared": "16A1 + 27E", "neither Raman nor infrared": "11A2"}, "mean_electronic_permittivity": 5.09}, "structure": {"cell": {"a": 18.093, "c": 7.6}, "sites": [["Sr", "9b", 0.0844, 0.9156, 0], ["Sr", "18c", 0.1065, 0.4221, 0.1534], ["As", "3a", 0, 0, 0.5822], ["As", "9b", 0.1923, 0.8077, 0.7145], ["S", "9b", 0.146, 0.854, 0.3019], ["S", "9b", 0.2522, 0.7478, 0.891], ["S", "9b", 0.2694, 0.7306, 0.3888], ["S", "18c", 0.0264, 0.4197, 0.5011]], "relaxed_in": "r²SCAN+rVV10", "starting_structure": "a guess, made by putting other elements into another crystal's structure, and relaxing or resizing it with learned potentials"}, "ground_state": {"method": "r²SCAN+rVV10", "program": "dft", "energy_above_hull_meV_per_atom": 0, "magnetic_order": "none"}, "notes_on_the_results": {"notes": ["The line at 353 cm⁻¹ is 91% as strong as the strongest, so a small error could make them change places.", "In the vibration at 369 cm⁻¹, with the largest move of an atom taken as 0.1 Å, the first-order changes of length include −0.01 to +0.13 Å for As–S (2.27 to 2.31 Å long, and changing most at 2.27) and −0.02 to 0.00 Å for Sr–S (2.94 to 3.19 Å long, and changing most at 3.18).", "For the three strongest lines, the sites with at least 15% of the kinetic energy are: S3 (74%) and As1 (21%) in the A1 line at 369 cm⁻¹; S4 (69%) and As2 (21%) in the A1 line at 353 cm⁻¹; S2 (56%) and As2 (31%) in the E line at 309 cm⁻¹. An element's sites are numbered in the structure's order.", "With a least direct gap of only 2.41 eV in r²SCAN+rVV10, the Raman strengths are rough, and in our test a gap of 1.2 eV gave ZnO the wrong strongest line. They grow fast as a gap narrows, so any error in the gap shows in them, and a laser of 2.33 eV that is near the real gap, or above it, gives other strengths, by resonance."]}, "run_times": {"this_property": ["r²SCAN+rVV10 finite-difference Γ-point phonons with their ground state (28 atoms, 28 k-points): 10 min on 16 vCPUs (Intel Xeon).", "r²SCAN DFPT permittivity and Born charges with their ground state (28 atoms, 28 k-points, further k-points of its own for the field's response): 52 s on 16 vCPUs (Intel Xeon).", "r²SCAN DFPT Raman tensors and χ⁽²⁾ with their ground state (28 atoms, 3×3×3 k-mesh, further k-points of its own for the field's response): 6.9 min on 16 vCPUs (Intel Xeon).", "Together these used 4.7 vCPU-hours."]}}